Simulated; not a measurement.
{"material": "Fm-3m La(100) on Pbam Bi₂Al₄O₉(010)", "family": "metals on semiconductors and insulators", "design": {"substrate": "Bi2Al4O9", "film": "La Fm-3m", "fit": 1}, "method": "One abrupt interface between two stoichiometric slabs in vacuum, at 0 K, with the film strained to the substrate. Indices are on the axes of each space group's standard setting. Each crystal was relaxed beforehand in r²SCAN+rVV10 in VASP. The learned potential PET-MAD ranked its faces and endings, and with D3 chose the arrangement, and but for magnetic metals and some other magnets set the film's thinning and inner displacements and each slab's far face, which DFT holds as they are. r²SCAN+rVV10 in our DFT code (PAW, 480 eV, dipole correction) relaxed up to 6 Å on each side of the interface, and the same atoms of each slab alone, for up to three pairs of endings. The values are those of the pair with the highest work of separation less the cost of its two cuts, which is the potential's less what the bare slabs gain in DFT. Band edges are those of the unstrained bulk crystals in HSE06, plus any spin–orbit shift from r²SCAN in VASP, lined up by the atoms' potentials in each slab's middle, and followed to the interface along any field there.", "check_against_measurements": {"summary": "The barriers were compared with published measurements on 249 pairs, whatever face was measured and with a pair's two barriers related by its measured gap, and were 0.45 eV off for electrons and 0.53 for holes (root mean square), with the largest misses on wide gaps. Their differences between two substrates under one metal beat predicting none, though for electrons only narrowly without the gaps of over 5 eV, but those between two metals on one substrate didn't: they were 0.44 eV off against 0.38, though 70% of those measured at 0.2 eV or more had the right sign. The works were compared with those of 62 pairs, mostly from liquid drops on ceramics or glass and then raised by 28% (the median by which the solid metals' calculated surface energies exceed their liquids' measured surface tensions), and were 0.76 J/m² too high on average, most of all on nitrides, SiC and diamond, and their differences were worse than predicting none (1.04 against 0.54 J/m²). The dipole is unchecked. Where two metals' barriers were calculated to differ by 0.65 eV or more, the measured difference was typically a third of that, so a ranking of metals is the calculation's, and may not hold in real contacts. The 25 electron barriers that were calculated at 0.6 eV or less, with 1.5 eV or more for holes, were 0.5 eV too low on average. About a fifth of the library was added after this comparison: most of its magnets, ordered alloys and semimetals, every crystal of over 24 atoms, and those with Pr, Nd or a noble gas. Eleven electron barriers with those metals, seven of them Cr's, were then 0.77 eV off, or 0.43 without Cr on BN, which was 2.2 eV too low. Three more were stopped unfinished.", "properties": {"electron barrier": {"bar": "missed, with an error in a change of substrate of 0.63 eV, against a bar of 0.40 and 1.31 for predicting no change", "least_change_taken_as_resolved": "0.65 eV"}, "hole barrier": {"bar": "missed, with an error in a change of substrate of 0.80 eV, against a bar of 0.40 and 1.71 for predicting no change", "least_change_taken_as_resolved": "0.8 eV"}}, "failed": {"a barrier's change between two metals on one substrate": "an error of 0.44 eV, against a bar of 0.40 and 0.38 for predicting no change", "work of separation": "an error in a change of 1.04 J/m², against a bar of 0.45 and 0.54 for predicting no change"}}, "known_limit": "Against measurements of liquid metals on crystals with a gap, this method's works of separation did worse than predicting no change. They are those of ideal, clean faces, and can be many times the measured ones, above all on diamond, SiC and nitrides.", "warnings": ["Only those faces of Bi₂Al₄O₉ that have small cells were tried, so it may have one of lower energy.", "Nothing tests how far the two crystals would react in time, or whether this interface could be grown. Other faces, endings or oxygen contents can give very different values."], "caution": "Some of these results are doubtful; see the notes after them.", "substrate": {"formula": "Bi2Al4O9", "space_group": "Pbam", "lattice_lengths_A": [7.695, 8.102, 5.677], "face": "(010)", "cells_in_the_ending": 1, "outer_planes_before_relaxing": "Bi, O₂ at 0.3 Å, Al at 1.4 Å, O₂ at 2.1 Å", "on_the_relaxed_bare_face": "each element's outermost atom lies at a depth of 0.0 Å for Bi, 0.3 Å for O and 1.5 Å for Al", "hse06_gap_eV": 3.86, "r2scan_rvv10_gap_without_spin_orbit_coupling_eV": 3.17, "spin_orbit_coupling_included": true, "bare_ionisation_energy_eV": 6.43, "bare_electron_affinity_eV": 2.57}, "film": {"formula": "La", "space_group": "Fm-3m", "lattice_lengths_A": [5.255, 5.255, 5.255], "face": "(100)", "cells_in_the_ending": 1, "outer_planes_before_relaxing": "La, La at 2.6 Å", "note": "The lattice lengths are the unstrained crystal's, and the bare levels the strained film's.", "bare_work_function_eV": 2.75}, "fit": "6 cells of La(100) on 2 of Bi₂Al₄O₉(010), with [011] along [100], in 87.4 Å² and 180 atoms; the film is strained by +3.6% and +1.8% in the plane and −5.9% along its normal", "values": {"electron_barrier_eV": -0.09, "hole_barrier_eV": 3.95, "work_of_separation_J_per_m2": 3.52, "shortest_distance_across_A": 2.21, "interface_dipole_eV": 0.26}, "standard_errors": {"electron_barrier_eV": 0.2, "hole_barrier_eV": 0.2, "interface_dipole_eV": 0.2}, "definitions": {"electron_barrier_eV": "The substrate's conduction edge less the Fermi level.", "hole_barrier_eV": "The Fermi level less the substrate's valence edge.", "work_of_separation_J_per_m2": "The energy to part the interface into two relaxed slabs, with the film still strained.", "shortest_distance_across_A": "The shortest distance between an atom of the substrate and one of the film.", "interface_dipole_eV": "How far joining raises the film's levels against the substrate's, from where a common vacuum level puts them.", "standard_errors": "Rough allowances for tied endings, a field in a slab, charge in r²SCAN's bands or a semimetal's gap on the k-mesh. They aren't statistical, and leave out the method's own error."}, "search": ["the learned potential PET-MAD, with D3's dispersion, relaxed 32 placings, and has a work of separation of 3.74 J/m² for this one", "Bi₂Al₄O₉ ends, before relaxing and in one cell of its face, in Bi, O₂ at 0.3 Å, Al at 1.4 Å, O₂ at 2.1 Å"], "other_endings": [], "bonding": "shortest distance across 2.21 Å (La–O, the film's atom first); contacts within 1.17 times their covalent radii and 0.7 Å of both atoms' shortest: La–O 14.9 per nm² at 2.21–2.81 Å, La–Al 1.1 per nm² at 3.08 Å, La–Bi 8.0 per nm² at 3.27–3.76 Å", "structure": {"cell_A": [[0.0, 7.695, 0.0], [-11.353, 0.0, 0.0], [0.0, 0.0, 46.08]], "symbols": "Bi O O Al O O Al Al O O O Al Bi O O O O Bi Al O O Al Al O O O Al Bi O O O O Bi Al O O Al Al O O O Al Bi O O O O Bi Al O O Al Al O O O Al Bi O O O O Bi Al O O Al Al O O O Al O O Bi Bi O O Al O O Al Al O O O Al Bi O O O O Bi Al O O Al Al O O O Al Bi O O O O Bi Al O O Al Al O O O Al Bi O O O O Bi Al O O Al Al O O O Al Bi O O O O Bi Al O O Al Al O O O Al O O Bi La La La La La La La La La La La La La La La La La La La La La La La La La La La La La La", "substrate_atoms": 150, "positions_from_the_learned_potential_A": [[-5.78, 1.95, 6.6], [-4.01, 2.85, 6.85], [-1.24, 3.17, 7.78], [-2.86, 2.62, 8.13], [-2.79, 0.83, 8.42], [-5.61, 0.73, 8.36], [-1.41, 7.64, 9.3], [-4.19, 7.62, 9.29], [-3.33, 3.44, 9.6], [-5.65, 6.53, 9.75], [-2.81, 6.43, 9.66], [-2.91, 4.88, 10.5], [-5.55, 2.69, 10.49], [-4.23, 0.92, 10.84], [-1.41, 0.93, 10.83], [-1.45, 4.78, 11.53], [-4.29, 4.86, 11.62], [-5.74, 6.42, 11.89], [-2.81, 1.15, 11.92], [-2.85, 2.78, 12.54], [-5.68, 2.75, 12.68], [-4.2, 3.85, 13.23], [-1.48, 3.85, 13.23], [-2.84, 0.0, 13.23], [-5.68, 4.95, 13.79], [-2.84, 4.91, 13.94], [-2.84, 6.55, 14.55], [-5.68, 1.28, 14.57], [-4.26, 2.87, 14.9], [-1.42, 2.87, 14.9], [-1.42, 6.72, 15.61], [-4.26, 6.72, 15.61], [-5.68, 5.13, 15.95], [-2.84, 2.7, 15.97], [-2.84, 1.06, 16.58], [-5.68, 1.1, 16.73], [-1.48, 0.0, 17.28], [-4.2, 0.0, 17.28], [-2.84, 3.85, 17.28], [-5.68, 6.59, 17.84], [-2.84, 6.64, 17.99], [-2.84, 4.99, 18.6], [-5.68, 2.56, 18.62], [-4.26, 0.97, 18.95], [-1.42, 0.97, 18.95], [-1.42, 4.82, 19.66], [-4.26, 4.82, 19.66], [-5.68, 6.41, 20.0], [-2.84, 1.14, 20.02], [-2.84, 2.79, 20.63], [-5.68, 2.75, 20.78], [-4.2, 3.85, 21.33], [-1.48, 3.85, 21.33], [-2.84, 0.0, 21.33], [-5.68, 4.93, 21.95], [-2.84, 4.9, 22.05], [-2.83, 6.54, 22.64], [-5.64, 1.3, 22.62], [-4.26, 2.9, 23.03], [-1.42, 2.91, 23.04], [-1.45, 6.68, 23.79], [-4.22, 6.69, 23.78], [-5.68, 5.04, 24.05], [-2.84, 2.82, 24.1], [-2.83, 1.21, 24.85], [-5.68, 1.16, 24.81], [-1.39, 0.06, 25.27], [-4.27, 0.08, 25.26], [-2.91, 4.14, 25.24], [-5.68, 6.84, 26.12], [-2.83, 6.97, 26.27], [-2.86, 5.2, 26.56], [-1.59, 5.06, 27.79], [-4.08, 5.15, 27.87], [-5.38, 1.56, 29.22], [-0.1, 1.95, 6.6], [-9.68, 2.85, 6.85], [-6.92, 3.17, 7.78], [-8.54, 2.62, 8.13], [-8.47, 0.83, 8.42], [-11.28, 0.73, 8.36], [-7.09, 7.64, 9.3], [-9.86, 7.62, 9.29], [-9.0, 3.44, 9.6], [-11.33, 6.53, 9.75], [-8.49, 6.43, 9.66], [-8.59, 4.88, 10.5], [-11.23, 2.69, 10.49], [-9.91, 0.92, 10.84], [-7.08, 0.93, 10.83], [-7.12, 4.78, 11.53], [-9.97, 4.86, 11.62], [-0.06, 6.42, 11.89], [-8.49, 1.15, 11.92], [-8.52, 2.78, 12.54], [0.0, 2.75, 12.68], [-9.88, 3.85, 13.23], [-7.15, 3.85, 13.23], [-8.51, 0.0, 13.23], [0.0, 4.95, 13.79], [-8.51, 4.91, 13.94], [-8.51, 6.55, 14.55], [0.0, 1.28, 14.57], [-9.93, 2.87, 14.9], [-7.1, 2.87, 14.9], [-7.1, 6.72, 15.61], [-9.93, 6.72, 15.61], [0.0, 5.13, 15.95], [-8.51, 2.7, 15.97], [-8.51, 1.06, 16.58], [0.0, 1.1, 16.73], [-7.15, 0.0, 17.28], [-9.88, 0.0, 17.28], [-8.51, 3.85, 17.28], [0.0, 6.59, 17.84], [-8.51, 6.64, 17.99], [-8.51, 4.99, 18.6], [0.0, 2.56, 18.62], [-9.93, 0.97, 18.95], [-7.1, 0.97, 18.95], [-7.1, 4.82, 19.66], [-9.93, 4.82, 19.66], [0.0, 6.41, 20.0], [-8.51, 1.14, 20.02], [-8.51, 2.79, 20.63], [0.0, 2.75, 20.78], [-9.88, 3.85, 21.33], [-7.15, 3.85, 21.33], [-8.51, 0.0, 21.33], [-11.34, 4.93, 21.96], [-8.52, 4.89, 22.03], [-8.51, 6.53, 22.61], [-0.05, 1.29, 22.62], [-9.94, 2.79, 22.95], [-7.09, 2.82, 22.98], [-7.12, 6.72, 23.73], [-9.9, 6.73, 23.74], [-11.3, 5.03, 24.07], [-8.53, 2.71, 24.0], [-8.51, 1.19, 24.97], [-11.33, 1.15, 24.82], [-7.09, 0.02, 25.26], [-9.93, 0.01, 25.28], [-8.63, 4.22, 24.82], [-11.32, 6.83, 26.15], [-8.49, 6.75, 26.26], [-8.53, 4.94, 26.34], [-7.22, 4.3, 27.33], [-9.76, 4.32, 27.43], [-0.22, 1.49, 29.27], [-0.25, 6.37, 39.48], [-9.71, 0.61, 37.19], [-0.26, 6.39, 34.62], [-9.82, 0.49, 32.01], [-10.97, 5.93, 28.33], [-7.82, 6.37, 39.48], [-5.93, 0.61, 37.19], [-7.83, 6.39, 34.62], [-5.73, 0.06, 32.13], [-6.11, 5.98, 28.24], [-4.04, 6.37, 39.48], [-2.15, 0.61, 37.19], [-4.04, 6.39, 34.62], [-2.35, 1.09, 32.2], [-2.84, 7.33, 28.81], [-0.25, 2.53, 39.48], [-9.71, 4.46, 37.19], [-0.26, 2.55, 34.62], [-8.45, 5.17, 31.96], [-11.01, 3.63, 31.84], [-7.82, 2.53, 39.48], [-5.93, 4.46, 37.19], [-7.83, 2.55, 34.62], [-5.61, 3.82, 32.03], [-8.47, 2.87, 28.71], [-4.04, 2.53, 39.48], [-2.15, 4.46, 37.19], [-4.04, 2.55, 34.62], [-2.32, 5.44, 32.31], [-2.81, 3.62, 29.26]], "relaxed_positions_A": [[-5.78, 1.95, 6.6], [-4.01, 2.85, 6.85], [-1.24, 3.17, 7.78], [-2.86, 2.62, 8.13], [-2.79, 0.83, 8.42], [-5.61, 0.73, 8.36], [-1.41, 7.64, 9.3], [-4.19, 7.62, 9.29], [-3.33, 3.44, 9.6], [-5.65, 6.53, 9.75], [-2.81, 6.43, 9.66], [-2.91, 4.88, 10.5], [-5.55, 2.69, 10.49], [-4.23, 0.92, 10.84], [-1.41, 0.93, 10.83], [-1.45, 4.78, 11.53], [-4.29, 4.86, 11.62], [-5.74, 6.42, 11.89], [-2.81, 1.15, 11.92], [-2.85, 2.78, 12.54], [-5.68, 2.75, 12.68], [-4.2, 3.85, 13.23], [-1.48, 3.85, 13.23], [-2.84, 0.0, 13.23], [-5.68, 4.95, 13.79], [-2.84, 4.91, 13.94], [-2.84, 6.55, 14.55], [-5.68, 1.28, 14.57], [-4.26, 2.87, 14.9], [-1.42, 2.87, 14.9], [-1.42, 6.72, 15.61], [-4.26, 6.72, 15.61], [-5.68, 5.13, 15.95], [-2.84, 2.7, 15.97], [-2.84, 1.06, 16.58], [-5.68, 1.1, 16.73], [-1.48, 0.0, 17.28], [-4.2, 0.0, 17.28], [-2.84, 3.85, 17.28], [-5.68, 6.59, 17.84], [-2.84, 6.64, 17.99], [-2.84, 4.99, 18.6], [-5.68, 2.56, 18.62], [-4.26, 0.97, 18.95], [-1.42, 0.97, 18.95], [-1.42, 4.82, 19.66], [-4.26, 4.82, 19.66], [-5.68, 6.41, 20.0], [-2.84, 1.14, 20.02], [-2.84, 2.79, 20.63], [-5.68, 2.75, 20.78], [-4.2, 3.85, 21.33], [-1.48, 3.85, 21.33], [-2.84, 0.0, 21.33], [-5.68, 4.95, 21.93], [-2.84, 4.91, 22.02], [-2.82, 6.54, 22.64], [-5.65, 1.3, 22.68], [-4.26, 2.89, 23.0], [-1.43, 2.91, 23.03], [-1.44, 6.72, 23.76], [-4.22, 6.74, 23.75], [-5.66, 5.11, 24.1], [-2.86, 2.82, 24.1], [-2.83, 1.21, 24.86], [-5.68, 1.18, 24.85], [-1.39, 0.05, 25.3], [-4.26, 0.08, 25.3], [-2.98, 4.19, 25.17], [-5.68, 6.76, 26.03], [-2.82, 6.95, 26.25], [-2.87, 5.18, 26.56], [-1.57, 4.97, 27.74], [-4.07, 5.15, 27.87], [-5.38, 1.55, 28.99], [-0.1, 1.95, 6.6], [-9.68, 2.85, 6.85], [-6.92, 3.17, 7.78], [-8.54, 2.62, 8.13], [-8.47, 0.83, 8.42], [-11.28, 0.73, 8.36], [-7.09, 7.64, 9.3], [-9.86, 7.62, 9.29], [-9.0, 3.44, 9.6], [-11.33, 6.53, 9.75], [-8.49, 6.43, 9.66], [-8.59, 4.88, 10.5], [-11.23, 2.69, 10.49], [-9.91, 0.92, 10.84], [-7.08, 0.93, 10.83], [-7.12, 4.78, 11.53], [-9.97, 4.86, 11.62], [-0.06, 6.42, 11.89], [-8.49, 1.15, 11.92], [-8.52, 2.78, 12.54], [0.0, 2.75, 12.68], [-9.88, 3.85, 13.23], [-7.15, 3.85, 13.23], [-8.51, 0.0, 13.23], [0.0, 4.95, 13.79], [-8.51, 4.91, 13.94], [-8.51, 6.55, 14.55], [0.0, 1.28, 14.57], [-9.93, 2.87, 14.9], [-7.1, 2.87, 14.9], [-7.1, 6.72, 15.61], [-9.93, 6.72, 15.61], [0.0, 5.13, 15.95], [-8.51, 2.7, 15.97], [-8.51, 1.06, 16.58], [0.0, 1.1, 16.73], [-7.15, 0.0, 17.28], [-9.88, 0.0, 17.28], [-8.51, 3.85, 17.28], [0.0, 6.59, 17.84], [-8.51, 6.64, 17.99], [-8.51, 4.99, 18.6], [0.0, 2.56, 18.62], [-9.93, 0.97, 18.95], [-7.1, 0.97, 18.95], [-7.1, 4.82, 19.66], [-9.93, 4.82, 19.66], [0.0, 6.41, 20.0], [-8.51, 1.14, 20.02], [-8.51, 2.79, 20.63], [0.0, 2.75, 20.78], [-9.88, 3.85, 21.33], [-7.15, 3.85, 21.33], [-8.51, 0.0, 21.33], [-11.34, 4.95, 21.94], [-8.52, 4.91, 22.0], [-8.51, 6.53, 22.62], [-0.06, 1.29, 22.69], [-9.94, 2.79, 22.94], [-7.11, 2.83, 22.97], [-7.11, 6.76, 23.71], [-9.91, 6.78, 23.71], [-11.28, 5.09, 24.11], [-8.54, 2.74, 24.01], [-8.51, 1.22, 24.97], [-11.34, 1.17, 24.85], [-7.09, 0.03, 25.29], [-9.92, 0.02, 25.3], [-8.67, 4.28, 24.77], [-11.31, 6.77, 26.07], [-8.49, 6.78, 26.22], [-8.53, 4.97, 26.33], [-7.2, 4.32, 27.25], [-9.78, 4.32, 27.37], [-0.2, 1.49, 29.26], [-0.27, 6.21, 39.61], [-9.73, 0.45, 37.32], [-0.28, 6.23, 34.74], [-9.95, 0.3, 32.04], [-10.95, 5.89, 28.38], [-7.84, 6.21, 39.61], [-5.95, 0.45, 37.32], [-7.85, 6.23, 34.74], [-5.76, 0.15, 31.98], [-6.14, 5.97, 28.3], [-4.06, 6.21, 39.61], [-2.16, 0.45, 37.32], [-4.06, 6.23, 34.74], [-2.29, 1.1, 32.19], [-2.82, 7.22, 28.86], [-0.27, 2.36, 39.61], [-9.73, 4.29, 37.32], [-0.28, 2.38, 34.74], [-8.36, 5.2, 31.84], [-10.97, 3.75, 31.78], [-7.84, 2.36, 39.61], [-5.95, 4.29, 37.32], [-7.85, 2.38, 34.74], [-5.6, 3.87, 31.94], [-8.45, 2.85, 28.66], [-4.06, 2.36, 39.61], [-2.16, 4.29, 37.32], [-4.06, 2.38, 34.74], [-2.39, 5.49, 32.21], [-2.81, 3.61, 29.28]], "largest_force_eV_per_A": 0.079}, "notes_on_the_results": {"warnings": ["The Fermi level has reached r²SCAN's own conduction band, whose carriers hold it back, so the barriers are less sure. The edges are read just behind the relaxed atoms.", "A negative barrier's size isn't reliable, since the edges were corrected after the charge had settled, and the k-mesh misses the band's extremum. It means that there is little or no barrier, and that the other is about the gap.", "The joined cell has rearranged, moving an atom of Bi in Bi₂Al₄O₉ by 3.0 Å and an atom of La in La by 2.5 Å, and another search could end elsewhere.", "The crystals have begun to react or mix, and the values include that. These atoms have lost at least half of their shortest bonds to their own crystal, and are bonded to the other: 2 Bi of Bi₂Al₄O₉ (from O to La).", "In the joined cell, through much of the slab of La, some distances between neighbours have changed by about 0.5 Å beyond any strain, so it may no longer have the structure that is named."]}, "run_times": ["structure search with the learned potential PET-MAD and D3 (180 atoms): 1,127 s on 16 vCPUs (AMD EPYC).", "r²SCAN+rVV10 potentials and edges of a bulk crystal in our DFT code (30 atoms): 7 s on 16 vCPUs (AMD EPYC).", "HSE06 band edges of a bulk crystal in our DFT code (30 atoms): 16 s on 60 vCPUs (AMD EPYC).", "r²SCAN+rVV10 relaxation of a slab in our DFT code, 2 runs (180 atoms): 3,099 to 5,093 s each on 16 vCPUs (Intel Xeon).", "r²SCAN+rVV10 single point of a slab in our DFT code, 2 runs (30 to 180 atoms): 160 to 2,993 s each on 16 vCPUs (Intel Xeon).", "r²SCAN+rVV10 relaxation of a slab in our DFT code (150 atoms): 81 s on 16 vCPUs (AMD EPYC).", "r²SCAN+rVV10 single point of a slab in our DFT code (150 atoms): 166 s on 16 vCPUs (AMD EPYC).", "r²SCAN+rVV10 relaxation of a slab in our DFT code (30 atoms): 291 s on 16 vCPUs (Intel Xeon)."]}